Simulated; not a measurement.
{"material": "I-4 ZnAl₂Se₄(100) on F-43m GaP(100)", "family": "junctions of semiconductors and insulators", "design": {"substrate": "GaP", "film": "ZnAl2Se4", "fit": 1}, "method": "One abrupt interface between two stoichiometric slabs in vacuum, at 0 K, with the film strained to the substrate. Indices are on the axes of each space group's standard setting. Each crystal was relaxed beforehand in r²SCAN+rVV10 in VASP. The learned potential PET-MAD ranked its faces and endings, and with D3 chose the arrangement, and but for magnetic metals and some other magnets set the film's thinning and inner displacements and each slab's far face, which DFT holds as they are. r²SCAN+rVV10 in our DFT code (PAW, 480 eV, dipole correction) relaxed up to 6 Å on each side of the interface, and the same atoms of each slab alone, for up to three pairs of endings. The values are those of the pair with the highest work of separation less the cost of its two cuts, which is the potential's less what the bare slabs gain in DFT. Band edges are those of the unstrained bulk crystals in HSE06, plus any spin–orbit shift from r²SCAN in VASP, lined up by the atoms' potentials in each slab's middle, and followed to the interface along any field there.", "check_against_measurements": {"summary": "The valence offsets were compared with published measurements on 103 pairs, whatever face was measured, and the conduction offsets on 40, many of them derived from measured gaps. They were 0.91 and 0.93 eV off (root mean square). Half of the valence offsets were within 0.38 eV, but 19 missed by over 1 eV, and the worst by 3.9 eV. Sorted afterwards, those with a face that is said to be made neutral by a partly filled plane, or with a warning of a field, did no better than predicting no change, and those with a gap of over 6 eV were about 1.2 eV off. The work and the dipole are unchecked. About a fifth of the library was added after this comparison: most of its magnets, ordered alloys and semimetals, every crystal of over 24 atoms, and those with Pr, Nd or a noble gas.", "properties": {"valence offset": {"bar": "missed, with a mean error in a change of 0.92 eV, against a bar of 0.35 and 1.76 for predicting no change", "least_change_taken_as_resolved": "0.95 eV"}, "conduction offset": {"bar": "missed, with a mean error in a change of 0.70 eV, against a bar of 0.35 and 1.42 for predicting no change", "least_change_taken_as_resolved": "0.95 eV"}}}, "known_limit": "Our DFT code often warns that a k-mesh, which is shifted off Γ, lacks the crystal's symmetry. For 107 bulk crystals with that warning, the HSE06 gaps were within 0.1 eV of VASP's. Its effect on the slabs is untested.", "warnings": ["Nothing tests how far the two crystals would react in time, or whether this interface could be grown. Other faces, endings or oxygen contents can give very different values."], "caution": "Some of these results are doubtful; see the notes after them.", "substrate": {"formula": "GaP", "space_group": "F-43m", "lattice_lengths_A": [5.434, 5.434, 5.434], "face": "(100)", "cells_in_the_ending": 2, "outer_planes_before_relaxing": "Ga, P₂ at 1.4 Å, Ga₂ at 2.7 Å", "on_the_relaxed_bare_face": "each element's outermost atom lies at a depth of 0.0 Å for Ga and 0.2 Å for P", "hse06_gap_eV": 2.21, "r2scan_rvv10_gap_without_spin_orbit_coupling_eV": 1.79, "spin_orbit_coupling_included": true, "bare_ionisation_energy_eV": 5.29, "bare_electron_affinity_eV": 3.08}, "film": {"formula": "ZnAl2Se4", "space_group": "I-4", "lattice_lengths_A": [5.543, 5.543, 10.852], "face": "(100)", "cells_in_the_ending": 1, "outer_planes_before_relaxing": "Se₂, ZnAl₂ at 1.5 Å, Se₄ at 2.8 Å (the cut goes through a plane of Se₄, and leaves it partly filled, with Se₂)", "on_the_relaxed_bare_face": "each element's outermost atom lies at a depth of 0.0 Å for Se, 1.4 Å for Al and 1.8 Å for Zn", "note": "The lattice lengths are the unstrained crystal's, and the bare levels the strained film's.", "hse06_gap_eV": 3.23, "r2scan_rvv10_gap_without_spin_orbit_coupling_eV": 2.89, "spin_orbit_coupling_included": true, "bare_ionisation_energy_eV": 7.26, "bare_electron_affinity_eV": 4.03}, "fit": "1 cell of ZnAl₂Se₄(100) on 4 of GaP(100), with [010] along [001], in 59.1 Å² and 105 atoms; the film is strained by +0.2% and −2.0% in the plane and +1.1% along its normal", "values": {"valence_offset_eV": -1.74, "conduction_offset_eV": -0.72, "work_of_separation_J_per_m2": 0.66, "shortest_distance_across_A": 2.51, "interface_dipole_eV": 0.23, "alignment": "staggered (type II), with the lower conduction edge in ZnAl₂Se₄ and the higher valence edge in GaP"}, "standard_errors": {"work_of_separation_J_per_m2": 0.18, "valence_offset_eV": 0.75, "conduction_offset_eV": 0.75, "interface_dipole_eV": 0.48, "shortest_distance_across_A": 0.1}, "definitions": {"valence_offset_eV": "The film's valence edge less the substrate's.", "conduction_offset_eV": "The film's conduction edge less the substrate's.", "work_of_separation_J_per_m2": "The energy to part the interface into two relaxed slabs, with the film still strained.", "shortest_distance_across_A": "The shortest distance between an atom of the substrate and one of the film.", "interface_dipole_eV": "How far joining raises the film's levels against the substrate's, from where a common vacuum level puts them.", "standard_errors": "Rough allowances for tied endings, a field in a slab, charge in r²SCAN's bands or a semimetal's gap on the k-mesh. They aren't statistical, and leave out the method's own error."}, "search": ["the learned potential PET-MAD, with D3's dispersion, relaxed 32 placings of 2 pairs of endings, and has a work of separation of 0.63 J/m² for this one", "GaP(100) is made neutral by a partly filled outer plane, and ends, before relaxing and in 2 cells of its face, in Ga, P₂ at 1.4 Å, Ga₂ at 2.7 Å", "ZnAl₂Se₄ ends, before relaxing and in one cell of its face, in Se₂, ZnAl₂ at 1.5 Å, Se₄ at 2.8 Å (the cut goes through a plane of Se₄, and leaves it partly filled, with Se₂)"], "other_endings": ["in the same DFT with GaP ending in P, Ga₂ at 1.4 Å, P₂ at 2.7 Å, which ranks 0.01 J/m² behind: valence offset −0.23 eV, conduction offset +0.78 eV, dipole +1.19 eV and work of separation 1.02 J/m², with a bare ionisation energy of 5.84 eV for GaP and Zn–P nearest across (its joined cell's furthest atom, of P, moved 1.83 Å; less sure, for states deep in a bare slab's gap, a rearranged joined cell and a rearranged bare slab)", "another pair of endings ties with the first, in this ranking or in the potential's alone, so its values could have come first"], "bonding": "shortest distance across 2.51 Å (Se–Ga, the film's atom first); contacts within 1.17 times their covalent radii and 0.7 Å of both atoms' shortest: Se–Ga 3.4 per nm² at 2.51–2.56 Å, Al–Ga 1.7 per nm² at 2.55 Å", "structure": {"cell_A": [[3.843, 3.843, 0.0], [-7.685, 7.685, 0.0], [0.0, 0.0, 51.84]], "symbols": "Ga P P Ga Ga P P Ga Ga P P Ga Ga P P Ga Ga P P Ga Ga P P Ga Ga P P Ga Ga P P Ga Ga P P Ga Ga P P Ga Ga P P Ga Ga P P Ga Ga P P Ga Ga P P Ga Se Se Zn Al Al Se Se Se Se Zn Al Al Se Se Se Se Zn Al Al Se Se Se Se Zn Al Al Se Se Se Se Zn Al Al Se Se Se Se Zn Al Al Se Se Se Se Zn Al Al Se Se", "substrate_atoms": 56, "positions_from_the_learned_potential_A": [[-1.92, 5.77, 6.55], [-1.92, 3.59, 6.68], [1.92, 4.1, 6.68], [-3.84, 3.84, 8.12], [0.0, 3.84, 8.12], [-0.0, 5.76, 9.51], [0.01, 1.92, 9.51], [-5.76, 9.61, 10.86], [-1.92, 1.92, 10.86], [-1.92, 3.84, 12.22], [1.92, 3.84, 12.22], [-0.0, 0.0, 13.57], [0.0, 3.84, 13.57], [0.0, 5.76, 14.93], [0.0, 1.92, 14.93], [-1.92, 5.76, 16.29], [-1.92, 1.92, 16.29], [-1.92, 3.84, 17.65], [1.92, 3.84, 17.65], [0.01, 0.06, 18.98], [-0.0, 3.83, 19.05], [-0.04, 5.76, 20.41], [0.06, 1.9, 20.42], [2.04, 2.05, 21.75], [1.94, 5.73, 21.75], [-2.18, 3.76, 23.13], [2.15, 3.86, 23.24], [-0.04, 4.03, 23.77], [1.92, 1.92, 6.55], [-5.76, 7.43, 6.68], [-1.92, 7.94, 6.68], [-7.68, 7.68, 8.12], [-3.84, 7.68, 8.12], [-3.84, 9.61, 9.51], [-3.84, 5.76, 9.51], [-1.92, 5.76, 10.86], [-5.76, 5.76, 10.86], [-5.76, 7.69, 12.22], [-1.92, 7.69, 12.22], [-3.84, 3.84, 13.57], [-3.84, 7.69, 13.57], [-3.84, 9.61, 14.93], [-3.84, 5.76, 14.93], [-5.76, 9.61, 16.29], [-5.76, 5.76, 16.29], [-5.76, 7.69, 17.65], [-1.92, 7.69, 17.65], [-0.01, 7.63, 18.99], [-3.84, 7.7, 19.04], [-3.8, 9.71, 20.31], [-3.9, 5.69, 20.31], [-2.04, 5.65, 21.73], [-1.93, 9.61, 21.76], [-4.96, 7.76, 22.95], [-2.7, 7.67, 22.95], [-3.85, 7.91, 25.07], [-2.13, 3.34, 45.29], [-2.35, 7.22, 45.18], [1.53, 5.82, 43.46], [-2.21, 8.54, 43.35], [-2.22, 5.2, 43.94], [-4.27, 9.16, 42.38], [-0.22, 1.42, 42.32], [-4.06, 5.18, 42.26], [-0.45, 5.33, 42.22], [-4.19, 7.18, 40.88], [-0.32, 3.36, 40.9], [-4.17, 11.05, 40.88], [-2.32, 3.37, 39.55], [-2.15, 7.19, 39.5], [1.58, 3.23, 39.47], [-6.12, 7.26, 39.42], [1.6, 5.26, 38.1], [-2.26, 9.12, 38.09], [-2.25, 5.27, 38.08], [-4.25, 9.15, 36.76], [-0.23, 1.43, 36.7], [-4.18, 5.15, 36.67], [-0.36, 5.34, 36.62], [-4.17, 7.19, 35.29], [-0.34, 3.35, 35.29], [-4.17, 11.03, 35.28], [-2.33, 3.39, 33.96], [-2.15, 7.19, 33.9], [1.58, 3.23, 33.87], [-6.12, 7.26, 33.82], [1.6, 5.26, 32.49], [-2.26, 9.12, 32.49], [-2.25, 5.27, 32.48], [-4.26, 9.14, 31.13], [-0.2, 1.39, 31.11], [-4.19, 5.17, 31.06], [-0.33, 5.35, 31.02], [-4.22, 7.18, 29.65], [-0.27, 3.33, 29.76], [-4.15, 11.01, 29.67], [-2.24, 3.49, 28.45], [-2.1, 7.23, 28.44], [1.6, 3.17, 28.24], [-6.2, 7.24, 28.11], [1.23, 5.32, 27.3], [-2.37, 9.01, 26.83], [-2.23, 5.37, 26.94], [-4.15, 5.44, 25.56], [-0.3, 5.71, 25.57]], "relaxed_positions_A": [[-1.92, 5.77, 6.55], [-1.92, 3.59, 6.68], [1.92, 4.1, 6.68], [-3.84, 3.84, 8.12], [0.0, 3.84, 8.12], [-0.0, 5.76, 9.51], [0.01, 1.92, 9.51], [-5.76, 9.61, 10.86], [-1.92, 1.92, 10.86], [-1.92, 3.84, 12.22], [1.92, 3.84, 12.22], [0.0, 0.0, 13.57], [0.0, 3.84, 13.57], [0.0, 5.76, 14.93], [0.0, 1.92, 14.93], [-1.92, 5.76, 16.29], [-1.92, 1.92, 16.29], [-1.92, 3.84, 17.65], [1.92, 3.84, 17.65], [0.01, 0.06, 18.98], [-0.01, 3.83, 19.04], [-0.03, 5.75, 20.42], [0.05, 1.91, 20.42], [2.03, 2.05, 21.75], [1.94, 5.73, 21.76], [-2.18, 3.75, 23.14], [2.15, 3.85, 23.26], [-0.04, 4.01, 23.74], [1.92, 1.92, 6.55], [-5.76, 7.43, 6.68], [-1.92, 7.94, 6.68], [-7.68, 7.68, 8.12], [-3.84, 7.68, 8.12], [-3.84, 9.61, 9.51], [-3.84, 5.76, 9.51], [-1.92, 5.76, 10.86], [-5.76, 5.76, 10.86], [-5.76, 7.69, 12.22], [-1.92, 7.69, 12.22], [-3.84, 3.84, 13.57], [-3.84, 7.69, 13.57], [-3.84, 9.61, 14.93], [-3.84, 5.76, 14.93], [-5.76, 9.61, 16.29], [-5.76, 5.76, 16.29], [-5.76, 7.69, 17.65], [-1.92, 7.69, 17.65], [-0.01, 7.62, 18.99], [-3.84, 7.7, 19.03], [-3.8, 9.7, 20.32], [-3.89, 5.69, 20.32], [-2.03, 5.65, 21.73], [-1.92, 9.61, 21.75], [-4.96, 7.75, 22.95], [-2.69, 7.67, 22.95], [-3.85, 7.94, 25.06], [-2.13, 3.34, 45.29], [-2.35, 7.22, 45.18], [1.53, 5.82, 43.46], [-2.21, 8.55, 43.35], [-2.22, 5.2, 43.93], [-4.27, 9.16, 42.38], [-0.22, 1.43, 42.32], [-4.06, 5.18, 42.26], [-0.45, 5.33, 42.22], [-4.19, 7.18, 40.88], [-0.32, 3.36, 40.89], [-4.17, 11.05, 40.88], [-2.32, 3.38, 39.55], [-2.15, 7.2, 39.5], [1.58, 3.23, 39.47], [-6.12, 7.27, 39.42], [1.59, 5.27, 38.09], [-2.26, 9.12, 38.08], [-2.25, 5.27, 38.08], [-4.25, 9.15, 36.76], [-0.23, 1.43, 36.7], [-4.18, 5.16, 36.67], [-0.36, 5.35, 36.61], [-4.17, 7.19, 35.29], [-0.34, 3.36, 35.28], [-4.17, 11.03, 35.28], [-2.33, 3.39, 33.95], [-2.15, 7.2, 33.9], [1.58, 3.23, 33.87], [-6.12, 7.27, 33.81], [1.59, 5.27, 32.49], [-2.26, 9.12, 32.48], [-2.25, 5.27, 32.48], [-4.26, 9.14, 31.15], [-0.2, 1.39, 31.13], [-4.18, 5.17, 31.07], [-0.33, 5.35, 31.03], [-4.22, 7.18, 29.62], [-0.27, 3.33, 29.75], [-4.15, 11.02, 29.67], [-2.25, 3.49, 28.46], [-2.09, 7.23, 28.45], [1.6, 3.18, 28.24], [-6.2, 7.25, 28.11], [1.22, 5.33, 27.28], [-2.37, 9.01, 26.83], [-2.23, 5.38, 26.94], [-4.16, 5.45, 25.56], [-0.31, 5.71, 25.56]], "largest_force_eV_per_A": 0.041}, "notes_on_the_results": {"warnings": ["GaP's bare levels, and so the dipole, are those of its partly filled plane, and may be far from a real surface's. So may the line-up, where the crystals hardly bond.", "ZnAl₂Se₄'s bare levels, and so the dipole, are those of its partly filled plane, and may be far from a real surface's. So may the line-up, where the crystals hardly bond."]}, "run_times": ["structure search with the learned potential PET-MAD and D3 (105 atoms): 169 s on 16 vCPUs (Intel Xeon).", "r²SCAN+rVV10 potentials and edges of a bulk crystal in our DFT code, 2 runs (2 to 7 atoms): 3 to 7 s each on 16 vCPUs (AMD EPYC).", "HSE06 band edges of a bulk crystal in our DFT code, 2 runs (2 to 7 atoms): 8 to 12 s each on 16 vCPUs (AMD EPYC, Intel Xeon).", "r²SCAN+rVV10 relaxation of a slab in our DFT code, 5 runs (49 to 105 atoms): 40 to 206 s each on 16 vCPUs (AMD EPYC).", "r²SCAN+rVV10 single point of a slab in our DFT code, 5 runs (49 to 105 atoms): 21 to 72 s each on 16 vCPUs (AMD EPYC, Intel Xeon)."]}